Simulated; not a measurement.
{"subject": "Diffusion of Cl in place of Al, with one Al vacancy, along the coincidence interface of Al-terminated θ-CuAl2(001) with O-terminated α-quartz SiO2(0001)", "series": ["Vacancies, alone or with a guest, diffusing along the coincidence interface of Al-terminated θ-CuAl2(001) with O-terminated α-quartz SiO2(0001), in which the moving element changes", "Diffusion of Cl in place of Al, with one Al vacancy, along interfaces of CuAl2 (θ phase), in which the liner or cap changes"], "method": "Plane-wave PAW r²SCAN, at a cutoff of 540 eV, with no spin–orbit coupling, zero-point energy, tunnelling or entropy. The periodic cell has 175 sites and one defect, 8.5 Å from its images. Its size is fixed, as are the atoms at its second interface, 12.2 Å away through the CuAl2 and 10.4 Å on the other side. The perfect crystal's cell has 96 sites, and meshes that are about as dense. A learned potential proposed the defect's forms and the hops between them, some of several atoms at once, from 4.5 Å into the CuAl2, where heights are negative, to 1.0 Å beyond the interface. The guest wasn't tried on the sites of the SiO2 or inside that, where it may lie lower. An optimiser of ours then relaxed on r²SCAN's forces the forms that might be lowest, and the forms and saddles of the lowest routes, aiming at 0.03 eV/Å, on 4 k-points and with a Gaussian smearing of 0.25 eV. Those runs had no spin. It passed by those of the host's hops that the potential, corrected by the case's DFT results, put about 0.3 eV or more under their route's top. For some lesser hop it found only a path that stays under the route's top, and no saddle. Hops in which atoms pass from site to site in a ring round the cell, or that take an antisite about half its width from the rest of the defect, were left out. Each relaxed hop was traced from end to end, in steps that move no atom by more than about 1 Å, so a short one may have no points but its ends and its top. No frequencies were calculated. Each energy is a single point on 22 k-points, with a search for lower electronic states, extrapolated from a smearing of 0.15 eV. There the program solves a few k-points and interpolates to the rest, and the search's trials take a coarser mesh. The other methods are such single points on r²SCAN's deciding structures, on 22 k-points, scaled to their own volume of CuAl2: PBEsol (510 eV, lengths × 1.0011) and RPBE (510 eV, lengths × 1.0199). Lengths, charges and moments are r²SCAN's. A route is a chain of hops that carries Cl on without end, at least partly along the named direction, and its migration barrier is its highest point over that defect's lowest form. A guest and its vacancy or extra atom travel together, within about half the cell's width, so routes on which they part are left out. Of the host's atoms only Al was sent from site to site, so forms and routes with antisites weren't sought, though any that turned up count. They could raise or lower the barrier. Each migration barrier counts from the lowest state in its own cell, so where the interface binds the mover it can have a higher one than the crystal and still carry more.", "known_errors": "In random cases without a gap, a second search, twice as hard and on another potential, changed the easiest direction's value by 0.03 eV on average (2% of the mean value), and by over 0.1 eV in 4 of 32, and the other direction's by 0.02 eV on average (1% of the mean value), and by over 0.1 eV in 3 of 32. In tests, mostly of metals' grain boundaries, a new search in a cell of about twice the area changed the easiest direction's value by 0.15 eV on average (8% of the mean value), and by over 0.1 eV in 7 of 12, and the other direction's by 0.13 eV on average (6% of the mean value), and by over 0.1 eV in 3 of 11. One ordered boundary or interface at 0 K isn't a real one, which is more disordered and has many routes. ", "lab_check": "This sort missed its lab check, of activation energies along wires' interfaces. Differences between liners or caps were off by 0.39 eV, or 128% of their measured size. Real liners and caps are often amorphous, and ours are crystals.", "clean_interface": {"method": "r²SCAN", "surface_cells_of_wire_and_partner": [3, 5], "angle_between_their_shortest_lattice_vectors_deg": 15.0, "wire_strain_percent": 0, "partner_principal_strains_percent": [3.5, -0.4], "wire_thickness_A": 12.2, "partner_thickness_A": 10.4, "wire_atoms_in_a_full_layer": 18, "wire_atoms_added_at_the_interface": 0, "wires_outer_layers": [{"atoms": 18, "spacing_from_the_partners_first_layer_A": 1.9}], "pairs_across_the_interface": {"Al-O": {"shortest_A": 1.76, "within_2.24_A": {"pairs_per_nm2": 16.7, "mean_A": 1.89}}, "Al-Si": {"shortest_A": 2.87}, "Cu-O": {"shortest_A": 3.07}, "Cu-Si": {"shortest_A": 4.09}}, "work_of_parting_one_layer_within_the_wire_J_m2": 2.42, "partner": "Every layer of it has distorted, by 0.38 to 1.07 Å.", "found_by": "learned potentials' searches over translations and the number of the wire's formula units, with the lowest forms relaxed in r²SCAN. The orientation and termination were chosen, and the interface was kept sharp."}, "in_the_perfect_crystal": [{"defect": "Cl in place of Al, with one Al vacancy", "searched": {"PET-MAD": {"starts": 122, "forms": 29, "paths": 110}, "r²SCAN": {"forms": 3, "paths": 2}}, "forms": [{"form": "A", "Cl": {"neighbours_A": {"Al": [2.38, 2.38], "Cu": [2.5]}, "next_atom_beyond_those_A": 2.98, "Voronoi_volume_A3": 20.4, "from_the_nearest_Al_site_A": 1.57}, "emptiest_Al_site_before_it_was_emptied": {"neighbours_A": {"Cu": [2.56, 2.56, 2.56, 2.56], "Al": [2.7, 2.85, 2.85, 3.07, 3.07, 3.07, 3.07, 3.19, 3.19, 3.19, 3.19]}, "next_atom_beyond_those_A": 4.24, "Voronoi_volume_A3": 15.6}, "nearest_atom_to_that_site_now_A": 1.58, "Cl_to_that_A": 1.58, "over_the_lowest_form_eV": {"r²SCAN": 0.0}}, {"form": "B", "Cl": {"neighbours_A": {"Al": [2.3, 2.43, 2.67], "Cu": [2.59]}, "next_atom_beyond_those_A": 3.03, "Voronoi_volume_A3": 18.9, "from_the_nearest_Al_site_A": 1.2}, "emptiest_Al_site_before_it_was_emptied": {"neighbours_A": {"Cu": [2.56, 2.56, 2.56, 2.56], "Al": [2.7, 2.85, 2.85, 3.07, 3.07, 3.07, 3.07, 3.19, 3.19, 3.19, 3.19]}, "next_atom_beyond_those_A": 4.24, "Voronoi_volume_A3": 15.6}, "nearest_atom_to_that_site_now_A": 2.57, "Cl_to_that_A": 2.75, "over_the_lowest_form_eV": {"r²SCAN": 0.82}}], "main_hops": [{"hop": 1, "between_forms": ["A", "B"], "atoms_that_move_A": [["Al", 2.72]], "Al_at_the_top": {"neighbours_A": {"Cl": [2.34], "Cu": [2.35, 2.41], "Al": [2.61, 2.61]}, "next_atom_beyond_those_A": 2.98, "Voronoi_volume_A3": 17.4}, "top_over_its_two_ends_eV": {"r²SCAN": [1.22, 0.4]}, "top_over_the_lowest_form_eV": {"r²SCAN": 1.22}}], "lowest_route_in_any_direction": {"hops_in_a_repeat": 8, "repeat_A": 4.8, "highest_hop": 1, "migration_barrier_eV": {"r²SCAN": 1.22, "PBEsol": 1.16, "RPBE": 1.1}}}], "at_the_interface": [{"defect": "Cl in place of Al, with one Al vacancy", "searched": {"PET-MAD": {"starts": 700, "forms": 386, "paths": 281}, "r²SCAN": {"forms": 27, "paths": 14, "further_tops_looked_at": 13}}, "forms": [{"form": "A", "Cl": {"height_A": -0.42, "neighbours_A": {"Al": [2.13]}, "next_atom_beyond_those_A": 2.96, "Voronoi_volume_A3": 26.6, "from_the_nearest_Al_site_A": 1.24}, "emptiest_Al_site_before_it_was_emptied": {"height_A": -1.21, "neighbours_A": {"O": [1.86]}, "next_atom_beyond_those_A": 2.31, "Voronoi_volume_A3": 14.5}, "nearest_atom_to_that_site_now_A": 2.04, "Cl_to_that_A": 3.88, "host_atoms_well_off_their_sites": 3, "over_the_lowest_form_eV": {"r²SCAN": 0.0}}, {"form": "B", "Cl": {"height_A": -0.52, "neighbours_A": {"Al": [2.17]}, "next_atom_beyond_those_A": 3.02, "Voronoi_volume_A3": 26.6, "from_the_nearest_Al_site_A": 1.26}, "emptiest_Al_site_before_it_was_emptied": {"height_A": -1.21, "neighbours_A": {"O": [1.86]}, "next_atom_beyond_those_A": 2.31, "Voronoi_volume_A3": 14.5}, "nearest_atom_to_that_site_now_A": 2.19, "Cl_to_that_A": 3.91, "host_atoms_well_off_their_sites": 4, "over_the_lowest_form_eV": {"r²SCAN": 0.0}}, {"form": "C", "Cl": {"height_A": -0.23, "neighbours_A": {"Al": [2.22], "Cu": [2.24]}, "next_atom_beyond_those_A": 2.88, "Voronoi_volume_A3": 19.8, "from_the_nearest_Al_site_A": 1.68}, "emptiest_Al_site_before_it_was_emptied": {"height_A": -3.32, "neighbours_A": {"Cu": [2.53, 2.54, 2.64, 2.66], "Al": [2.74, 2.87, 2.99, 3.09]}, "next_atom_beyond_those_A": 3.2, "Voronoi_volume_A3": 17.8}, "nearest_atom_to_that_site_now_A": 2.49, "Cl_to_that_A": 4.49, "host_atoms_well_off_their_sites": 3, "over_the_lowest_form_eV": {"r²SCAN": 2.15}}, {"form": "D", "Cl": {"height_A": -2.35, "neighbours_A": {"Cu": [2.38, 2.51], "Al": [2.53]}, "next_atom_beyond_those_A": 2.92, "Voronoi_volume_A3": 20.1, "from_the_nearest_Al_site_A": 1.14}, "emptiest_Al_site_before_it_was_emptied": {"height_A": -0.7, "neighbours_A": {"O": [1.87, 1.89]}, "next_atom_beyond_those_A": 2.45, "Voronoi_volume_A3": 14.1}, "nearest_atom_to_that_site_now_A": 2.09, "Cl_to_that_A": 2.83, "host_atoms_well_off_their_sites": 2, "over_the_lowest_form_eV": {"r²SCAN": 2.58}}], "main_hops": [{"hop": 1, "between_forms": ["C", "D"], "atoms_that_move_A": [["Cl", 3.46], ["O", 1.1]], "Cl_at_the_top": {"height_A": -1.49, "neighbours_A": {"Cu": [2.46, 2.6], "Al": [2.72, 2.76, 2.95, 3.08], "O": [2.88]}, "next_atom_beyond_those_A": 3.21, "Voronoi_volume_A3": 21.9}, "top_over_its_two_ends_eV": {"r²SCAN": [1.03, 0.6]}, "top_over_the_lowest_form_eV": {"r²SCAN": 3.18}}], "lowest_route_along_[010]": {"hops_in_a_repeat": 24, "repeat_A": {"[010]": 6.0, "[-100]": 6.0}, "highest_hop": 1, "migration_barrier_eV": {"r²SCAN": 3.18, "PBEsol": 2.85, "RPBE": 2.72}}, "lowest_route_along_[-100]": {"hops_in_a_repeat": 24, "repeat_A": {"[010]": 6.0, "[-100]": 6.0}, "highest_hop": 1, "migration_barrier_eV": {"r²SCAN": 3.18, "PBEsol": 2.85, "RPBE": 2.72}}}], "result": {"in the perfect crystal": {"migration_barrier_eV": {"r²SCAN": 1.22, "PBEsol": 1.16, "RPBE": 1.1}}, "along [010]": {"migration_barrier_eV": {"r²SCAN": 3.18, "PBEsol": 2.85, "RPBE": 2.72}}, "along [-100]": {"migration_barrier_eV": {"r²SCAN": 3.18, "PBEsol": 2.85, "RPBE": 2.72}}, "segregation_energy_eV_negative_if_bound": {"r²SCAN": -3.52, "PBEsol": -3.07, "RPBE": -3.42}, "easiest_top_over_the_lowest_state_in_the_perfect_crystal_eV": {"r²SCAN": -0.34, "PBEsol": -0.22, "RPBE": -0.7}, "easiest_direction_less_the_perfect_crystal_eV": {"r²SCAN": 1.96, "PBEsol": 1.69, "RPBE": 1.61}, "agreement": "The methods agree on the sign. In r²SCAN, PBEsol and RPBE the migration barrier is higher along the interface. They span 0.35 eV, or 18% of the largest.", "with_the_segregation_energy_counted": {"about": "That difference plus the segregation energy is the change in the activation energy of the flux that this defect carries, while it's dilute and in equilibrium with the perfect crystal. A strongly bound one soon fills its sites, and then gains less. Another defect may carry more.", "easiest_direction_less_the_perfect_crystal_eV": {"r²SCAN": -1.56, "PBEsol": -1.38, "RPBE": -1.8}, "agreement": "The methods agree on the sign. In r²SCAN, PBEsol and RPBE that flux has a lower activation energy along the interface. They span 0.42 eV, or 23% of the largest."}, "log10_rates": {"about": "The common logarithm of (kT/h) exp(−E/kT), per second, with that migration barrier as E. The prefactor is assumed, and entropies and correlation are left out, so it may be off by a few powers of ten. It's for a defect that is already there.", "at_100_C": {"easiest direction": {"r²SCAN": -30.1, "PBEsol": -25.6, "RPBE": -23.8, "spread": 6.3}, "perfect crystal": {"r²SCAN": -3.6, "PBEsol": -2.8, "RPBE": -2.0, "spread": 1.6}}, "at_400_C": {"easiest direction": {"r²SCAN": -10.7, "PBEsol": -8.2, "RPBE": -7.2, "spread": 3.5}, "perfect crystal": {"r²SCAN": 4.0, "PBEsol": 4.5, "RPBE": 4.9, "spread": 0.9}}}}, "structures": {"of": "Cl in place of Al, with one Al vacancy, at the interface, relaxed in r²SCAN", "cell_A": [[6.0007, 6.0007, 0.0], [-12.0015, 6.0007, 0.0], [0.117, 0.6609, 22.6178]], "interface_at_z_A": 11.31, "symbols": "Cu Cu Cu Cu Cu Cu Si Si Si Si Si O O O O O O O O O O Al Al Al Al Al Al Al Al Al Al Al Al Cu Cu Cu Cu Cu Cu Cu Cu Cu Cu Cu Cu Cu Cu Cu Cu Cu Cu Cu Cu Cu Cu Cu Cu O O O O O O O O O O Si Si Si Si Si O O O O O O O O O O Si Si Si Si Si O O O O O O O O O O Si Si Si Si Si O O O O O O O O O O Si Si Si Si Si O O O O O O O O O O Al Al Al Al Al Al Al Al Al Al Al Al Al Al Al Al Al Al Al Al Al Al Al Al Al Al Al Al Al Al Al Al Al Al Al Al Al Al Al Al Al Al Al Al Al Al Cl", "lowest_form_A": [[-5.81, 2.96, 0.87], [-3.74, 4.12, 1.24], [-5.97, 8.11, 0.37], [-9.64, 8.01, 22.04], [0.27, 1.27, 0.82], [2.13, 6.31, 22.44], [-8.95, 5.58, 20.03], [0.97, 8.28, 19.82], [-7.19, 10.13, 20.23], [-3.84, 6.82, 20.08], [-0.74, 3.49, 20.2], [-2.27, 10.51, 21.09], [2.0, 7.92, 21.02], [-5.87, 10.19, 21.18], [-2.44, 6.66, 20.94], [0.51, 3.32, 21.2], [-0.46, 8.73, 20.32], [-8.46, 9.69, 21.11], [-5.09, 6.61, 21.02], [-2.03, 3.93, 21.16], [-10.15, 6.34, 20.8], [-5.55, 5.51, 0.09], [-1.92, 8.59, 21.19], [-2.03, 5.48, 22.26], [-4.16, 9.25, 1.24], [-5.25, 11.64, 22.08], [-7.88, 6.96, 1.01], [-7.92, 4.22, 0.27], [0.62, 3.66, 0.05], [-0.19, 6.17, 0.82], [4.25, 6.04, 0.82], [3.24, 3.54, 0.2], [-3.19, 2.9, 22.27], [-4.19, 6.76, 1.74], [-2.0, 7.81, 1.08], [-9.86, 5.68, 1.4], [-7.14, 9.71, 1.96], [1.94, 7.02, 1.82], [-1.15, 3.57, 1.72], [-7.07, 3.74, 4.23], [-4.12, 6.7, 4.31], [-7.11, 9.69, 4.44], [-10.16, 6.73, 4.16], [-1.1, 3.75, 4.19], [1.84, 6.76, 4.3], [-4.06, 6.76, 6.76], [-1.1, 9.76, 6.61], [-10.12, 6.72, 6.64], [-7.14, 9.7, 6.89], [1.89, 6.76, 6.74], [-1.09, 3.71, 6.58], [-1.08, 9.79, 8.95], [-6.28, 6.11, 9.64], [-7.11, 9.89, 9.46], [-10.07, 6.62, 9.0], [-1.18, 3.73, 8.96], [2.0, 6.89, 9.2], [-1.96, 9.94, 12.41], [2.34, 5.3, 12.19], [-6.32, 7.96, 12.57], [-2.72, 3.78, 11.83], [-11.31, 6.33, 11.95], [-5.27, 3.66, 11.64], [4.24, 6.99, 11.66], [-4.47, 9.62, 11.53], [-0.16, 5.03, 11.72], [-8.79, 7.64, 11.76], [-4.09, 4.01, 12.72], [-0.65, 0.68, 12.84], [-3.44, 9.55, 12.84], [0.93, 5.4, 12.9], [-7.83, 7.83, 13.07], [-3.9, 10.64, 13.94], [0.48, 6.83, 13.54], [-8.31, 9.17, 13.84], [-4.31, 5.52, 13.25], [-0.39, 2.01, 13.69], [-4.11, 2.99, 13.96], [5.04, 5.42, 13.76], [-3.52, 8.07, 13.46], [0.9, 4.28, 14.07], [-8.07, 6.59, 14.06], [-8.9, 5.5, 14.89], [1.04, 7.82, 14.7], [-7.46, 10.21, 14.72], [-3.84, 6.72, 14.25], [0.02, 3.14, 14.78], [-7.81, 4.52, 15.55], [2.04, 6.97, 15.6], [-6.22, 9.42, 15.41], [-2.5, 6.2, 14.98], [0.87, 2.48, 15.96], [-0.13, 8.49, 15.58], [3.6, 4.81, 15.86], [-4.99, 7.04, 15.34], [-1.32, 3.82, 15.32], [-9.83, 6.19, 16.0], [-0.89, 9.61, 16.49], [2.73, 5.92, 16.62], [-5.66, 8.18, 16.28], [-1.97, 5.11, 16.05], [-10.48, 7.35, 16.91], [-1.91, 8.9, 17.55], [1.6, 5.1, 17.43], [-6.84, 7.44, 17.09], [-3.22, 4.49, 16.84], [-11.65, 6.69, 17.82], [-5.82, 4.54, 17.25], [3.72, 6.82, 17.52], [-4.53, 8.78, 17.28], [-0.88, 5.88, 16.97], [-9.32, 8.02, 17.82], [-4.37, 4.63, 17.96], [4.93, 6.81, 18.57], [-3.34, 9.22, 18.24], [0.24, 5.68, 18.12], [-7.8, 7.8, 18.35], [-3.46, 10.75, 18.72], [0.72, 7.06, 18.78], [-7.1, 9.1, 18.97], [-4.06, 6.06, 18.68], [-1.13, 2.19, 19.38], [-4.25, 3.46, 19.03], [4.68, 5.62, 19.61], [-3.42, 8.39, 19.68], [-0.42, 4.7, 19.19], [-7.85, 6.63, 19.47], [-2.99, 8.6, 3.33], [-5.17, 4.77, 3.11], [-0.2, 7.72, 3.12], [-8.06, 5.76, 3.3], [2.79, 2.87, 3.23], [-5.03, 10.53, 3.38], [-6.1, 7.72, 3.09], [3.81, 5.65, 3.35], [-3.18, 2.83, 3.25], [0.87, 4.79, 2.98], [-0.27, 1.63, 3.15], [-2.22, 5.65, 2.83], [-6.15, 5.82, 5.47], [-2.02, 7.64, 5.56], [-3.13, 4.71, 5.42], [-5.07, 8.74, 5.58], [-6.19, 11.78, 5.54], [-8.1, 7.68, 5.52], [-3.17, 10.65, 5.51], [0.94, 2.76, 5.42], [-0.17, 5.77, 5.43], [-2.07, 1.67, 5.5], [2.8, 4.66, 5.66], [-5.06, 2.82, 5.5], [-3.09, 8.8, 7.83], [-5.08, 4.8, 7.8], [-0.22, 7.66, 7.84], [-7.95, 5.88, 7.73], [-9.25, 8.82, 7.95], [-5.09, 10.71, 7.87], [-5.81, 7.94, 8.14], [3.96, 5.83, 7.97], [-3.18, 2.88, 7.76], [0.85, 4.8, 7.86], [-0.09, 1.75, 7.88], [-2.07, 5.72, 7.78], [-6.88, 4.45, 11.2], [-1.73, 4.98, 10.87], [-5.68, 8.28, 10.97], [-5.18, 11.05, 10.56], [-8.08, 7.55, 10.02], [-10.47, 7.72, 11.07], [0.75, 3.99, 10.37], [-2.34, 2.3, 10.5], [3.35, 5.49, 10.75], [0.91, 8.91, 9.92], [-2.66, 6.9, 10.89]], "top_of_the_easiest_route_A": [[-5.81, 2.96, 0.87], [-3.74, 4.12, 1.24], [-5.97, 8.11, 0.37], [-9.64, 8.01, 22.04], [0.27, 1.27, 0.82], [2.13, 6.31, 22.44], [-8.95, 5.58, 20.03], [0.97, 8.28, 19.82], [-7.19, 10.13, 20.23], [-3.84, 6.82, 20.08], [-0.74, 3.49, 20.2], [-2.27, 10.51, 21.09], [2.0, 7.92, 21.02], [-5.87, 10.19, 21.18], [-2.44, 6.66, 20.94], [0.51, 3.32, 21.2], [-0.46, 8.73, 20.32], [-8.46, 9.69, 21.11], [-5.09, 6.61, 21.02], [-2.03, 3.93, 21.16], [-10.15, 6.34, 20.8], [-5.55, 5.51, 0.09], [-1.92, 8.59, 21.19], [-2.03, 5.48, 22.26], [-4.16, 9.25, 1.24], [-5.25, 11.64, 22.08], [-7.88, 6.96, 1.01], [-7.92, 4.22, 0.27], [0.62, 3.66, 0.05], [-0.19, 6.17, 0.82], [4.25, 6.04, 0.82], [3.24, 3.54, 0.2], [-3.19, 2.9, 22.27], [-4.22, 6.75, 1.76], [-2.01, 7.81, 1.1], [-9.87, 5.69, 1.42], [-7.17, 9.69, 1.95], [1.92, 7.0, 1.83], [-1.17, 3.6, 1.72], [-7.12, 3.71, 4.26], [-4.18, 6.66, 4.32], [-7.17, 9.66, 4.4], [-10.2, 6.7, 4.14], [-1.15, 3.73, 4.19], [1.81, 6.71, 4.33], [-4.18, 6.68, 6.77], [-1.16, 9.66, 6.64], [-10.17, 6.61, 6.64], [-7.21, 9.7, 6.82], [1.88, 6.66, 6.82], [-1.21, 3.7, 6.56], [-1.22, 9.71, 8.99], [-4.06, 6.71, 9.34], [-7.19, 9.45, 9.29], [-10.06, 6.54, 9.07], [-1.23, 3.77, 8.95], [2.1, 7.11, 9.3], [-1.9, 8.95, 12.02], [2.36, 5.46, 12.43], [-6.19, 8.06, 12.45], [-2.69, 4.03, 11.84], [-11.2, 7.1, 12.56], [-5.24, 4.12, 11.44], [4.22, 7.22, 11.85], [-4.26, 9.6, 11.35], [-0.07, 5.06, 11.62], [-8.66, 7.64, 11.78], [-4.13, 4.21, 12.64], [-0.68, 0.96, 13.1], [-3.27, 9.41, 12.69], [0.86, 5.39, 12.94], [-7.66, 7.94, 13.04], [-3.36, 10.8, 13.5], [0.33, 6.76, 13.64], [-8.21, 9.3, 13.72], [-4.29, 5.66, 13.29], [-1.01, 2.12, 14.17], [-4.33, 3.03, 13.7], [5.14, 5.51, 13.78], [-3.72, 8.23, 13.68], [0.75, 4.13, 13.94], [-7.81, 6.79, 14.15], [-8.72, 5.6, 14.76], [0.99, 7.88, 14.62], [-7.43, 10.32, 14.7], [-3.89, 6.81, 14.37], [-0.08, 3.2, 14.94], [-7.73, 4.57, 15.48], [2.14, 7.14, 15.47], [-6.25, 9.47, 15.43], [-2.5, 6.32, 15.05], [0.96, 2.46, 15.91], [-0.1, 8.53, 15.62], [3.55, 4.89, 15.79], [-5.04, 7.02, 15.47], [-1.1, 4.11, 15.74], [-9.83, 6.14, 15.81], [-0.91, 9.64, 16.48], [2.67, 6.02, 16.52], [-5.72, 8.21, 16.32], [-2.04, 5.31, 16.22], [-10.49, 7.25, 16.81], [-1.99, 8.94, 17.47], [1.39, 5.25, 17.17], [-6.92, 7.45, 17.09], [-3.35, 4.57, 16.78], [-11.73, 6.62, 17.65], [-5.91, 4.56, 17.35], [3.61, 6.8, 17.57], [-4.63, 8.81, 17.35], [-1.16, 6.16, 17.27], [-9.38, 7.87, 17.82], [-4.43, 4.65, 17.97], [4.91, 6.8, 18.53], [-3.38, 9.23, 18.24], [0.16, 5.75, 18.12], [-7.86, 7.78, 18.36], [-3.47, 10.76, 18.72], [0.79, 7.02, 18.84], [-7.18, 9.11, 18.97], [-4.08, 6.06, 18.69], [-1.08, 2.17, 19.36], [-4.25, 3.46, 19.02], [4.72, 5.61, 19.6], [-3.41, 8.39, 19.68], [-0.37, 4.66, 19.16], [-7.84, 6.63, 19.51], [-3.05, 8.57, 3.35], [-5.21, 4.73, 3.11], [-0.22, 7.7, 3.13], [-8.08, 5.73, 3.28], [2.74, 2.83, 3.17], [-5.09, 10.53, 3.35], [-6.16, 7.69, 3.1], [3.8, 5.66, 3.34], [-3.22, 2.8, 3.24], [0.84, 4.75, 3.0], [-0.29, 1.64, 3.13], [-2.25, 5.66, 2.86], [-6.21, 5.75, 5.49], [-2.08, 7.57, 5.56], [-3.2, 4.68, 5.43], [-5.15, 8.68, 5.56], [-6.24, 11.77, 5.51], [-8.16, 7.64, 5.48], [-3.2, 10.59, 5.47], [0.84, 2.65, 5.5], [-0.22, 5.74, 5.4], [-2.11, 1.65, 5.48], [2.74, 4.6, 5.58], [-5.11, 2.74, 5.51], [-3.13, 8.59, 7.93], [-5.16, 4.7, 7.88], [-0.21, 7.6, 7.83], [-8.01, 5.79, 7.69], [-9.27, 8.56, 7.93], [-6.07, 7.71, 8.04], [3.24, 5.15, 8.36], [-3.19, 2.86, 7.76], [0.73, 4.56, 7.7], [-2.15, 5.72, 7.86], [-6.02, 5.48, 10.33], [-1.91, 7.91, 10.55], [-1.7, 5.32, 10.79], [-5.49, 8.27, 10.83], [-5.08, 10.54, 7.75], [-7.97, 7.16, 10.13], [-9.37, 4.41, 9.91], [-10.36, 7.77, 11.23], [0.73, 3.95, 10.29], [-2.29, 2.56, 10.68], [3.23, 5.89, 11.01], [0.75, 8.87, 10.06], [-0.29, -0.17, 9.82]]}, "run_times": ["search for forms and paths on the learned potential PET-MAD (174 atoms): 9,989 s on 16 vCPUs (Intel Xeon).", "r²SCAN relaxations of forms, paths and saddles in the DFT code, 15 runs (174 atoms): 13 to 181 s each on one H100.", "force constants on the learned potential PET-MAD, from which DFT's optimiser starts, 8 runs (174 atoms): 79 to 405 s each on 8 vCPUs (AMD EPYC, Intel Xeon).", "search for forms and paths on the learned potential PET-MAD, 18 runs (95 to 174 atoms): 2 to 474 s each on 8 vCPUs (AMD EPYC, Intel Xeon).", "r²SCAN single point, with a search for lower electronic states, in the DFT code, 5 runs (174 atoms): 37 to 44 s each on one H100.", "PBEsol stresses of the perfect crystal, for its lattice, in the DFT code (6 atoms): 51 s on 16 vCPUs (AMD EPYC).", "PBEsol single point, with a search for lower electronic states, in the DFT code, 3 runs (174 atoms): 22 to 34 s each on one H100.", "RPBE stresses of the perfect crystal, for its lattice, in the DFT code (6 atoms): 49 s on 16 vCPUs (AMD EPYC).", "RPBE single point, with a search for lower electronic states, in the DFT code, 3 runs (174 atoms): 23 to 34 s each on one H100.", "r²SCAN single point, with a search for lower electronic states, in the DFT code (175 atoms): 35 s on one H200.", "PBEsol single point, with a search for lower electronic states, in the DFT code (175 atoms): 23 s on one H200.", "RPBE single point, with a search for lower electronic states, in the DFT code (175 atoms): 29 s on one H200.", "r²SCAN relaxations of forms, paths and saddles in the DFT code, 5 runs (95 atoms): 177 to 557 s each on 8 vCPUs (AMD EPYC 9755, Intel Xeon).", "r²SCAN single point, with a search for lower electronic states, in the DFT code, 4 runs (95 to 96 atoms): 465 to 626 s each on 8 vCPUs (AMD EPYC, AMD EPYC 9755).", "PBEsol single point, with a search for lower electronic states, in the DFT code, 3 runs (95 to 96 atoms): 186 to 347 s each on 8 vCPUs (AMD EPYC, AMD EPYC 9755, Intel Xeon).", "RPBE single point, with a search for lower electronic states, in the DFT code, 3 runs (95 to 96 atoms): 198 to 378 s each on 8 vCPUs (AMD EPYC, Intel Xeon)."]}